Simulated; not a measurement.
{"formula": "La2AuAl7", "space_group": "P4mm", "property": "plasma frequency and Fermi velocity", "method": {"name": "r²SCAN", "program": "The DFT code and BoltzTraP2 26.3.1", "known_error": "In our tests on 28 metals, its plasma frequencies missed the measured ones by 13% in the median and were mostly too high, most of all in the magnets Fe and FeSn, at 1.7 and 2.6 times the measured."}, "notes": ["BoltzTraP2 interpolated the bands from 4301 irreducible k-points. The sums over the Fermi surface are at 300 K, without spin–orbit coupling. The plasma frequency is Drude's, unscreened. All electrons are taken to have one mean free path λ, which isn't calculated. Correlations that make electrons heavier are left out."], "values": {"plasma_frequency_eV": 2.58, "rms_fermi_velocity_1e5_m_per_s": 4.85, "resistivity_times_mean_free_path_1e-16_ohm_m2": 38.5, "lowest_plasma_frequency_eV": 2.12, "highest_plasma_frequency_eV": 2.78, "resistivity_times_mean_free_path_along_best_axis_1e-16_ohm_m2": 34.6, "resistivity_times_mean_free_path_along_worst_axis_1e-16_ohm_m2": 50.0}, "structure": {"cell": {"a": 4.366, "c": 11.027}, "sites": [["La", "1a", 0, 0, 0], ["La", "1b", 0.5, 0.5, 0.4948], ["Au", "1a", 0, 0, 0.6231], ["Al", "1a", 0, 0, 0.396], ["Al", "1b", 0.5, 0.5, 0.1187], ["Al", "1b", 0.5, 0.5, 0.8874], ["Al", "2c", 0.5, 0, 0.2543], ["Al", "2c", 0.5, 0, 0.7467]], "relaxed_in": "r²SCAN", "starting_structure": "a guess, made by putting other elements into another crystal's structure, and relaxing or resizing it with learned potentials"}, "ground_state": {"method": "r²SCAN", "program": "dft", "energy_above_hull_meV_per_atom": 0, "magnetic_order": "none"}, "notes_on_the_results": {"notes": ["The plasma frequency is 2.78 eV in the ab plane and 2.12 along c, with a root mean square of 2.58. On their own k-mesh, these sums have 0.23 states per eV and atom at the Fermi level.", "The resistivity times λ is 34.6 × 10⁻¹⁶ Ω m² in the ab plane and 50.0 along c, with a harmonic mean of 38.5."]}, "run_times": {"this_property": ["r²SCAN single point with band energies (10 atoms, 256 k-points, bands at 50 k-points): 20 s on 4 vCPUs (AMD EPYC).", "r²SCAN single point with band energies, 12 runs (10 atoms, 256 k-points): from 10 s (bands at 105 k-points) to 47 s (bands at 1,632 k-points) on 16 vCPUs (AMD EPYC), summing to 4.5 min.", "BoltzTraP2, band interpolation and Boltzmann transport, 5 runs (10 atoms): from 4 s (6 bands, 252 irreducible k-points) to 20 s (6 bands, 1,632 irreducible k-points) on 4 vCPUs (Intel Xeon), summing to 41 s.", "BoltzTraP2, band interpolation and Boltzmann transport (10 atoms, 6 bands, 4,301 irreducible k-points): 2.2 min on 32 vCPUs (AMD EPYC).", "Together these used 2.5 vCPU-hours."]}}